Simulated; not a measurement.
{"material": "P4/nmm AgLaOS(001) on Fm-3m ScN(100)", "family": "junctions of semiconductors and insulators", "design": {"substrate": "ScN", "film": "AgLaOS", "fit": 1}, "method": "One abrupt interface between two stoichiometric slabs in vacuum, at 0 K, with the film strained to the substrate. Indices are on the axes of each space group's standard setting. Each crystal was relaxed beforehand in r²SCAN+rVV10 in VASP. The learned potential PET-MAD ranked its faces and endings, and with D3 chose the arrangement, and but for magnetic metals and some other magnets set the film's thinning and inner displacements and each slab's far face, which DFT holds as they are. r²SCAN+rVV10 in our DFT code (PAW, 480 eV, dipole correction) relaxed up to 6 Å on each side of the interface, and the same atoms of each slab alone, for up to three pairs of endings. The values are those of the pair with the highest work of separation less the cost of its two cuts, which is the potential's less what the bare slabs gain in DFT. That pair's bare film is then compared, by its shape, with a table, made once beforehand, of the substrates that this library's calculations relaxed for the same cut of its face. Here the most like of them lies clearly above the lowest in a cell that tiles this one, of those with no more paired anions. So the film is also started from that lowest slab, strained to fit, and relaxed and run in the same way as the search's. It ends 0.29 J/m² lower, so the work of separation, the film's bare levels and the dipole are that film's. The field that carries the film's band edges to the interface in the joined cell is still fitted with the search's own film. Band edges are those of the unstrained bulk crystals in HSE06, plus any spin–orbit shift, lined up by the atoms' potentials in each slab's middle, and followed to the interface along any field there. The spin–orbit shifts of AgLaOS are from r²SCAN in VASP.", "check_against_measurements": {"summary": "The valence offsets were compared with published measurements on 103 pairs, whatever face was measured, and the conduction offsets on 40, many of them derived from measured gaps. They were 0.91 and 0.93 eV off (root mean square). Half of the valence offsets were within 0.38 eV, but 19 missed by over 1 eV, and the worst by 3.9 eV. Sorted afterwards, those with a face that is said to be made neutral by a partly filled plane, or with a warning of a field, did no better than predicting no change, and those with a gap of over 6 eV were about 1.2 eV off. The work and the dipole are unchecked. About a fifth of the library was added after this comparison: most of its magnets, ordered alloys and semimetals, every crystal of over 24 atoms, and those with Pr, Nd or a noble gas.", "properties": {"valence offset": {"bar": "missed, with a mean error in a change of 0.92 eV, against a bar of 0.35 and 1.76 for predicting no change", "least_change_taken_as_resolved": "0.95 eV"}, "conduction offset": {"bar": "missed, with a mean error in a change of 0.70 eV, against a bar of 0.35 and 1.42 for predicting no change", "least_change_taken_as_resolved": "0.95 eV"}}}, "known_limit": "Our DFT code often warns that a k-mesh, which is shifted off Γ, lacks the crystal's symmetry. For 107 bulk crystals with that warning, the HSE06 gaps were within 0.1 eV of VASP's. Its effect on the slabs is untested.", "warnings": ["Nothing tests how far the two crystals would react in time, or whether this interface could be grown. Other faces, endings or oxygen contents can give very different values."], "caution": "Some of these results are doubtful; see the notes after them.", "substrate": {"formula": "ScN", "space_group": "Fm-3m", "lattice_lengths_A": [4.503, 4.503, 4.503], "face": "(100)", "cells_in_the_ending": 1, "outer_planes_before_relaxing": "ScN, ScN at 2.3 Å", "on_the_relaxed_bare_face": "each element's outermost atom lies at a depth of 0.0 Å for N and 0.0 Å for Sc", "hse06_gap_eV": 0.92, "r2scan_rvv10_gap_without_spin_orbit_coupling_eV": 0.32, "spin_orbit_coupling_included": false, "bare_ionisation_energy_eV": 4.22, "bare_electron_affinity_eV": 3.3}, "film": {"formula": "AgLaOS", "space_group": "P4/nmm", "lattice_lengths_A": [4.052, 4.052, 9.009], "face": "(001)", "cells_in_the_ending": 1, "outer_planes_before_relaxing": "Ag, S at 1.7 Å (the cut goes through a plane of Ag₂, and leaves it partly filled, with Ag)", "on_the_relaxed_bare_face": "each element's outermost atom lies at a depth of 0.0 Å for S, 1.3 Å for Ag, 4.3 Å for La and 5.5 Å for O", "note": "The lattice lengths are the unstrained crystal's, and the bare levels the strained film's.", "hse06_gap_eV": 2.39, "r2scan_rvv10_gap_without_spin_orbit_coupling_eV": 1.77, "spin_orbit_coupling_included": true, "bare_ionisation_energy_eV": 5.86, "bare_electron_affinity_eV": 3.46}, "fit": "5 cells of AgLaOS(001) on 8 of ScN(100), with [2-10] along [001], in 81.1 Å² and 240 atoms; the film is strained by −0.6% and −0.6% in the plane and +0.9% along its normal", "values": {"valence_offset_eV": -0.27, "conduction_offset_eV": 1.2, "work_of_separation_J_per_m2": 0.95, "shortest_distance_across_A": 2.18, "interface_dipole_eV": 1.36, "alignment": "straddling (type I), with the lower conduction edge in ScN and the higher valence edge in ScN"}, "standard_errors": {}, "definitions": {"valence_offset_eV": "The film's valence edge less the substrate's.", "conduction_offset_eV": "The film's conduction edge less the substrate's.", "work_of_separation_J_per_m2": "The energy to part the interface into two relaxed slabs, with the film still strained.", "shortest_distance_across_A": "The shortest distance between an atom of the substrate and one of the film.", "interface_dipole_eV": "How far joining raises the film's levels against the substrate's, from where a common vacuum level puts them."}, "search": ["the learned potential PET-MAD, with D3's dispersion, relaxed 32 placings, and has a work of separation of 1.37 J/m² for this one, against its own bare slabs", "ScN ends, before relaxing and in one cell of its face, in ScN, ScN at 2.3 Å", "AgLaOS ends, before relaxing and in one cell of its face, in Ag, S at 1.7 Å (the cut goes through a plane of Ag₂, and leaves it partly filled, with Ag)"], "other_endings": [], "bonding": "shortest distance across 2.18 Å (Ag–N, the film's atom first); contacts within 1.17 times their covalent radii and 0.7 Å of both atoms' shortest: Ag–N 4.9 per nm² at 2.18–2.25 Å, Ag–Sc 3.7 per nm² at 2.90–3.34 Å, S–Sc 1.2 per nm² at 3.10 Å", "structure": {"cell_A": [[6.369, 6.369, 0.0], [-6.369, 6.369, 0.0], [0.0, 0.0, 53.76]], "symbols": "Sc N Sc N Sc N Sc N Sc N Sc N Sc N Sc N Sc N Sc N Sc N Sc N Sc N Sc N Sc N Sc N Sc N Sc N Sc N Sc N Sc N Sc N Sc N Sc N Sc N Sc N Sc N Sc N Sc N Sc N Sc N Sc N Sc N Sc N Sc N Sc N Sc N Sc N Sc N Sc N Sc N Sc N Sc N Sc N Sc N Sc N Sc N Sc N Sc N Sc N Sc N Sc N Sc N Sc N Sc N Sc N Sc N Sc N Sc N Sc N Sc N Sc N Sc N Sc N Sc N Sc N Sc N Sc N Sc N Sc N Sc N Sc N Sc N Sc N Sc N Sc N Sc N Sc N Sc N Sc N Ag S La O O La S Ag Ag S La O O La S Ag Ag S La O O La S Ag Ag S La O O La S Ag Ag S La O O La S Ag Ag S La O O La S Ag Ag S La O O La S Ag Ag S La O O La S Ag Ag S La O O La S Ag Ag S La O O La S Ag", "substrate_atoms": 160, "positions_from_the_learned_potential_A": [[-1.59, 4.78, 7.07], [3.18, 9.55, 7.04], [-3.18, 3.18, 9.24], [-1.59, 4.78, 9.23], [-1.59, 4.78, 11.46], [3.18, 9.55, 11.46], [-3.18, 3.18, 13.72], [-1.59, 4.78, 13.72], [-1.59, 4.78, 15.97], [-3.18, 3.18, 15.97], [3.18, 9.55, 18.22], [-1.59, 4.78, 18.22], [-1.59, 4.78, 20.47], [3.18, 9.55, 20.47], [-3.19, 3.19, 22.68], [-1.59, 4.77, 22.7], [-1.59, 4.78, 24.91], [-3.19, 3.19, 24.94], [3.14, 9.52, 27.09], [-1.58, 4.77, 27.12], [-1.59, 7.96, 7.07], [-3.18, 6.37, 7.04], [-3.18, 6.37, 9.24], [-1.59, 7.96, 9.23], [-1.59, 7.96, 11.46], [-3.18, 6.37, 11.46], [-3.18, 6.37, 13.72], [-1.59, 7.96, 13.72], [-1.59, 7.96, 15.97], [-3.18, 6.37, 15.97], [-3.18, 6.37, 18.22], [-1.59, 7.96, 18.22], [-1.59, 7.96, 20.47], [-3.18, 6.37, 20.47], [-3.18, 6.37, 22.69], [-1.59, 7.96, 22.68], [-1.58, 7.97, 24.9], [-3.18, 6.36, 24.95], [-3.13, 6.39, 27.13], [-1.58, 7.95, 27.06], [-4.78, 7.96, 7.07], [0.0, 12.74, 7.04], [-6.37, 6.37, 9.24], [1.59, 1.59, 9.23], [1.59, 1.59, 11.46], [0.0, 0.0, 11.46], [0.0, 0.0, 13.72], [1.59, 1.59, 13.72], [1.59, 1.59, 15.97], [0.0, 0.0, 15.97], [-0.0, 12.74, 18.22], [-4.78, 7.96, 18.22], [1.59, 1.59, 20.47], [0.0, 12.74, 20.47], [-6.37, 6.37, 22.68], [-4.78, 7.96, 22.7], [-4.77, 7.95, 24.91], [0.0, 0.0, 24.95], [6.32, 6.33, 27.09], [1.61, 1.61, 27.11], [1.59, 4.78, 7.07], [0.0, 3.18, 7.04], [0.0, 3.18, 9.24], [1.59, 4.78, 9.23], [1.59, 4.78, 11.46], [-0.0, 3.18, 11.46], [0.0, 3.18, 13.72], [1.59, 4.78, 13.72], [1.59, 4.78, 15.97], [0.0, 3.18, 15.97], [0.0, 3.18, 18.22], [1.59, 4.78, 18.22], [1.59, 4.78, 20.47], [0.0, 3.18, 20.47], [-0.0, 3.18, 22.68], [1.59, 4.77, 22.68], [1.6, 4.78, 24.88], [0.0, 3.18, 24.94], [0.05, 3.22, 27.08], [1.62, 4.77, 27.05], [1.59, 7.96, 7.07], [0.0, 6.37, 7.04], [0.0, 6.37, 9.24], [1.59, 7.96, 9.23], [1.59, 7.96, 11.46], [-0.0, 6.37, 11.46], [0.0, 6.37, 13.72], [1.59, 7.96, 13.72], [1.59, 7.96, 15.97], [0.0, 6.37, 15.97], [-0.0, 6.37, 18.22], [1.59, 7.96, 18.22], [1.59, 7.96, 20.47], [0.0, 6.37, 20.47], [0.0, 6.37, 22.68], [1.59, 7.96, 22.68], [1.58, 7.98, 24.9], [0.0, 6.37, 24.92], [0.05, 6.4, 27.07], [1.57, 7.96, 27.07], [1.59, 11.14, 7.07], [0.0, 9.55, 7.04], [0.0, 9.55, 9.24], [1.59, 11.14, 9.23], [1.59, 11.15, 11.46], [-0.0, 9.55, 11.46], [-0.0, 9.55, 13.72], [1.59, 11.15, 13.72], [1.59, 11.15, 15.97], [-0.0, 9.55, 15.97], [-0.0, 9.55, 18.22], [1.59, 11.15, 18.22], [1.59, 11.15, 20.47], [-0.0, 9.55, 20.47], [0.0, 9.56, 22.69], [-4.78, 4.78, 22.69], [1.58, 11.14, 24.93], [-0.0, 9.56, 24.92], [-0.06, 9.52, 27.23], [1.57, 11.15, 27.12], [-1.59, 11.14, 7.07], [-3.18, 9.55, 7.04], [-3.18, 9.55, 9.24], [4.78, 4.78, 9.23], [4.78, 4.78, 11.46], [3.18, 3.18, 11.46], [3.18, 3.18, 13.72], [4.78, 4.78, 13.72], [4.78, 4.78, 15.97], [3.18, 3.18, 15.97], [-3.18, 9.55, 18.22], [-1.59, 11.15, 18.22], [4.78, 4.78, 20.47], [-3.18, 9.55, 20.47], [-3.18, 9.55, 22.68], [4.78, 4.78, 22.68], [-1.58, 11.14, 24.89], [-3.18, 9.54, 24.91], [-3.15, 9.57, 27.04], [4.75, 4.8, 27.04], [4.78, 7.96, 7.07], [3.18, 6.37, 7.04], [3.19, 6.37, 9.24], [4.78, 7.96, 9.23], [-1.59, 1.59, 11.46], [3.18, 6.37, 11.46], [3.18, 6.37, 13.72], [4.78, 7.96, 13.72], [4.78, 7.96, 15.97], [3.18, 6.37, 15.97], [3.18, 6.37, 18.22], [4.78, 7.96, 18.22], [4.78, 7.96, 20.47], [3.18, 6.37, 20.47], [3.19, 6.37, 22.68], [-1.59, 1.6, 22.7], [4.77, 7.96, 24.91], [3.18, 6.38, 24.91], [3.15, 6.34, 27.06], [4.76, 7.96, 27.11], [0.42, 3.18, 46.72], [2.35, 2.58, 45.5], [-0.21, 1.3, 43.85], [0.43, 3.21, 42.65], [-4.66, 7.03, 42.62], [2.34, 2.57, 41.38], [-0.2, 1.3, 39.83], [0.43, 3.21, 38.08], [-4.66, 7.03, 38.08], [2.34, 2.58, 36.33], [-0.2, 1.3, 34.78], [0.44, 3.22, 33.6], [-4.65, 7.03, 33.59], [2.31, 2.55, 32.35], [-0.14, 1.27, 30.96], [-4.7, 7.67, 29.29], [-2.13, 8.27, 46.72], [-0.2, 7.68, 45.5], [-2.75, 6.4, 43.85], [-2.11, 8.31, 42.65], [-0.84, 5.76, 42.62], [-0.21, 7.67, 41.38], [-2.75, 6.4, 39.83], [-2.12, 8.31, 38.08], [-0.84, 5.76, 38.08], [-0.2, 7.67, 36.33], [-2.75, 6.4, 34.78], [-2.1, 8.31, 33.49], [-0.84, 5.78, 33.51], [-0.2, 7.68, 32.22], [-2.9, 6.39, 30.57], [-1.19, 4.98, 29.32], [5.52, 5.73, 46.72], [1.07, 11.5, 45.5], [-1.48, 10.22, 43.85], [5.53, 5.76, 42.65], [0.43, 9.58, 42.62], [1.07, 11.49, 41.38], [-1.48, 10.22, 39.83], [5.53, 5.76, 38.08], [0.43, 9.58, 38.08], [1.07, 11.49, 36.33], [-1.48, 10.22, 34.78], [5.51, 5.74, 33.56], [0.43, 9.56, 33.51], [1.06, 11.49, 32.33], [-0.9, 10.03, 30.17], [1.66, 10.92, 29.34], [-3.4, 4.45, 46.72], [-1.48, 3.86, 45.5], [2.34, 8.94, 43.85], [-3.39, 4.49, 42.65], [4.25, 8.31, 42.62], [-1.48, 3.85, 41.38], [2.34, 8.94, 39.83], [-3.39, 4.49, 38.08], [4.25, 8.31, 38.08], [-1.48, 3.85, 36.33], [2.34, 8.94, 34.78], [-3.39, 4.49, 33.57], [4.25, 8.3, 33.58], [-1.48, 3.84, 32.34], [2.57, 8.94, 30.63], [-1.84, 1.87, 29.3], [1.7, 7.0, 46.72], [3.62, 6.4, 45.5], [1.07, 5.12, 43.85], [1.71, 7.03, 42.65], [2.98, 4.49, 42.62], [3.62, 6.4, 41.38], [1.07, 5.12, 39.83], [1.7, 7.03, 38.08], [2.98, 4.49, 38.08], [3.62, 6.4, 36.33], [1.07, 5.12, 34.78], [1.71, 7.04, 33.51], [2.98, 4.49, 33.5], [3.61, 6.45, 32.31], [0.99, 5.09, 30.59], [3.19, 4.36, 29.79]], "relaxed_positions_A": [[-1.59, 4.78, 7.07], [3.18, 9.55, 7.04], [-3.18, 3.18, 9.24], [-1.59, 4.78, 9.23], [-1.59, 4.78, 11.46], [3.18, 9.55, 11.46], [-3.18, 3.18, 13.72], [-1.59, 4.78, 13.72], [-1.59, 4.78, 15.97], [-3.18, 3.18, 15.97], [3.18, 9.55, 18.22], [-1.59, 4.78, 18.22], [-1.59, 4.78, 20.47], [3.18, 9.55, 20.47], [-3.19, 3.19, 22.71], [-1.59, 4.77, 22.72], [-1.6, 4.78, 24.96], [-3.19, 3.19, 24.97], [3.14, 9.51, 27.16], [-1.58, 4.77, 27.16], [-1.59, 7.96, 7.07], [-3.18, 6.37, 7.04], [-3.18, 6.37, 9.24], [-1.59, 7.96, 9.23], [-1.59, 7.96, 11.46], [-3.18, 6.37, 11.46], [-3.18, 6.37, 13.72], [-1.59, 7.96, 13.72], [-1.59, 7.96, 15.97], [-3.18, 6.37, 15.97], [-3.18, 6.37, 18.22], [-1.59, 7.96, 18.22], [-1.59, 7.96, 20.47], [-3.18, 6.37, 20.47], [-3.18, 6.37, 22.72], [-1.59, 7.96, 22.7], [-1.58, 7.96, 24.95], [-3.18, 6.36, 24.98], [-3.13, 6.39, 27.21], [-1.58, 7.95, 27.1], [-4.78, 7.96, 7.07], [0.0, 12.74, 7.04], [-6.37, 6.37, 9.24], [1.59, 1.59, 9.23], [1.59, 1.59, 11.46], [0.0, 0.0, 11.46], [0.0, 0.0, 13.72], [1.59, 1.59, 13.72], [1.59, 1.59, 15.97], [0.0, 0.0, 15.97], [0.0, 12.74, 18.22], [-4.78, 7.96, 18.22], [1.59, 1.59, 20.47], [0.0, 12.74, 20.47], [-6.37, 6.37, 22.71], [-4.78, 7.96, 22.72], [-4.77, 7.94, 24.95], [0.0, 0.0, 24.98], [6.32, 6.33, 27.15], [1.61, 1.61, 27.14], [1.59, 4.78, 7.07], [0.0, 3.18, 7.04], [0.0, 3.18, 9.24], [1.59, 4.78, 9.23], [1.59, 4.78, 11.46], [0.0, 3.18, 11.46], [0.0, 3.18, 13.72], [1.59, 4.78, 13.72], [1.59, 4.78, 15.97], [0.0, 3.18, 15.97], [0.0, 3.18, 18.22], [1.59, 4.78, 18.22], [1.59, 4.78, 20.47], [0.0, 3.18, 20.47], [-0.0, 3.18, 22.71], [1.59, 4.77, 22.7], [1.59, 4.78, 24.92], [-0.0, 3.18, 24.97], [0.04, 3.22, 27.14], [1.62, 4.77, 27.08], [1.59, 7.96, 7.07], [0.0, 6.37, 7.04], [0.0, 6.37, 9.24], [1.59, 7.96, 9.23], [1.59, 7.96, 11.46], [0.0, 6.37, 11.46], [0.0, 6.37, 13.72], [1.59, 7.96, 13.72], [1.59, 7.96, 15.97], [0.0, 6.37, 15.97], [0.0, 6.37, 18.22], [1.59, 7.96, 18.22], [1.59, 7.96, 20.47], [0.0, 6.37, 20.47], [-0.0, 6.37, 22.7], [1.59, 7.96, 22.7], [1.58, 7.98, 24.94], [0.0, 6.37, 24.95], [0.06, 6.41, 27.12], [1.57, 7.95, 27.1], [1.59, 11.14, 7.07], [0.0, 9.55, 7.04], [0.0, 9.55, 9.24], [1.59, 11.14, 9.23], [1.59, 11.15, 11.46], [0.0, 9.55, 11.46], [0.0, 9.55, 13.72], [1.59, 11.15, 13.72], [1.59, 11.15, 15.97], [0.0, 9.55, 15.97], [0.0, 9.55, 18.22], [1.59, 11.15, 18.22], [1.59, 11.15, 20.47], [0.0, 9.55, 20.47], [0.0, 9.55, 22.71], [-4.78, 4.78, 22.71], [1.58, 11.14, 24.97], [-0.01, 9.56, 24.95], [-0.06, 9.52, 27.28], [1.58, 11.14, 27.15], [-1.59, 11.14, 7.07], [-3.18, 9.55, 7.04], [-3.18, 9.55, 9.24], [4.78, 4.78, 9.23], [4.78, 4.78, 11.46], [3.18, 3.18, 11.46], [3.18, 3.18, 13.72], [4.78, 4.78, 13.72], [4.78, 4.78, 15.97], [3.18, 3.18, 15.97], [-3.18, 9.55, 18.22], [-1.59, 11.15, 18.22], [4.78, 4.78, 20.47], [-3.18, 9.55, 20.47], [-3.18, 9.55, 22.7], [4.78, 4.78, 22.7], [-1.58, 11.13, 24.93], [-3.18, 9.54, 24.94], [-3.16, 9.57, 27.11], [4.75, 4.8, 27.08], [4.78, 7.96, 7.07], [3.18, 6.37, 7.04], [3.19, 6.37, 9.24], [4.78, 7.96, 9.23], [-1.59, 1.59, 11.46], [3.18, 6.37, 11.46], [3.18, 6.37, 13.72], [4.78, 7.96, 13.72], [4.78, 7.96, 15.97], [3.18, 6.37, 15.97], [3.18, 6.37, 18.22], [4.78, 7.96, 18.22], [4.78, 7.96, 20.47], [3.18, 6.37, 20.47], [3.19, 6.37, 22.71], [-1.59, 1.59, 22.71], [4.77, 7.96, 24.95], [3.18, 6.38, 24.94], [3.15, 6.34, 27.1], [4.77, 7.96, 27.13], [0.43, 3.19, 46.81], [2.35, 2.59, 45.59], [-0.2, 1.31, 43.94], [0.44, 3.22, 42.74], [-4.66, 7.04, 42.72], [2.35, 2.58, 41.48], [-0.2, 1.31, 39.93], [0.43, 3.22, 38.18], [-4.66, 7.04, 38.18], [2.35, 2.58, 36.42], [-0.2, 1.31, 34.88], [0.44, 3.23, 33.7], [-4.65, 7.04, 33.68], [2.31, 2.56, 32.43], [-0.15, 1.28, 31.07], [-4.83, 7.73, 29.3], [-2.12, 8.28, 46.81], [-0.2, 7.69, 45.59], [-2.75, 6.4, 43.94], [-2.11, 8.32, 42.74], [-0.84, 5.77, 42.72], [-0.2, 7.68, 41.48], [-2.75, 6.4, 39.93], [-2.11, 8.32, 38.18], [-0.84, 5.77, 38.18], [-0.2, 7.68, 36.42], [-2.75, 6.41, 34.88], [-2.1, 8.32, 33.57], [-0.83, 5.79, 33.59], [-0.19, 7.68, 32.3], [-2.96, 6.4, 30.55], [-1.18, 5.02, 29.35], [5.52, 5.74, 46.81], [1.08, 11.51, 45.59], [-1.48, 10.23, 43.94], [5.53, 5.77, 42.74], [0.44, 9.59, 42.72], [1.07, 11.5, 41.48], [-1.47, 10.22, 39.93], [5.53, 5.77, 38.18], [0.44, 9.59, 38.18], [1.07, 11.5, 36.42], [-1.47, 10.23, 34.88], [5.51, 5.75, 33.65], [0.43, 9.57, 33.6], [1.07, 11.49, 32.41], [-0.87, 10.08, 30.22], [1.7, 10.92, 29.36], [-3.4, 4.46, 46.81], [-1.47, 3.87, 45.59], [2.35, 8.95, 43.94], [-3.38, 4.49, 42.74], [4.26, 8.31, 42.72], [-1.48, 3.86, 41.48], [2.35, 8.95, 39.93], [-3.39, 4.49, 38.18], [4.26, 8.32, 38.18], [-1.47, 3.86, 36.42], [2.35, 8.95, 34.88], [-3.38, 4.5, 33.66], [4.25, 8.31, 33.68], [-1.47, 3.84, 32.41], [2.61, 8.96, 30.69], [-1.82, 1.78, 29.32], [1.7, 7.01, 46.81], [3.62, 6.41, 45.59], [1.07, 5.13, 43.94], [1.71, 7.04, 42.74], [2.98, 4.49, 42.72], [3.62, 6.4, 41.48], [1.07, 5.13, 39.93], [1.71, 7.04, 38.18], [2.98, 4.49, 38.18], [3.62, 6.41, 36.42], [1.07, 5.13, 34.88], [1.71, 7.05, 33.6], [2.99, 4.5, 33.59], [3.62, 6.46, 32.41], [1.0, 5.06, 30.64], [3.23, 4.43, 29.85]], "largest_force_eV_per_A": 0.041}, "notes_on_the_results": {"warnings": ["AgLaOS's bare levels, and so the dipole, are those of its partly filled plane, and may be far from a real surface's. So may the line-up, where the crystals hardly bond.", "The joined cell has rearranged, moving an atom of Ag in AgLaOS by 1.9 Å, and another search could end elsewhere.", "Alone, the slab of AgLaOS has rearranged, moving an atom of Ag by 2.9 Å. Its bare levels are that slab's, and the work is measured against it.", "The joined cell is the search's own, and wasn't started again from the lower bare film, so it may not be the lowest. A lower one would have a higher work, and could have another line-up and dipole.", "The comparison with measurements had each search's own bare slabs and joined cell, so it doesn't test a work that is found this way."]}, "run_times": ["structure search with the learned potential PET-MAD and D3 (240 atoms): 513 s on 16 vCPUs (AMD EPYC).", "r²SCAN+rVV10 potentials and edges of a bulk crystal in our DFT code, 2 runs (2 to 8 atoms): 3 to 13 s each on 16 vCPUs (AMD EPYC, Intel Xeon).", "HSE06 band edges of a bulk crystal in our DFT code, 2 runs (2 to 8 atoms): 4 to 17 s each on 16 vCPUs (AMD EPYC, Intel Xeon).", "r²SCAN+rVV10 relaxation of a slab in our DFT code, 3 runs (80 to 240 atoms): 73 to 1,311 s each on 16 vCPUs (Intel Xeon).", "r²SCAN+rVV10 single point of a slab in our DFT code (240 atoms): 401 s on 60 vCPUs (Intel Xeon).", "r²SCAN+rVV10 single point of a slab in our DFT code, 2 runs (80 to 160 atoms): 188 to 202 s each on 16 vCPUs (AMD EPYC, Intel Xeon).", "r²SCAN+rVV10 relaxation of the film that starts from the table's slab in our DFT code (80 atoms): 128 s on 16 vCPUs (Intel Xeon).", "r²SCAN+rVV10 single point of the film that starts from the table's slab in our DFT code (80 atoms): 171 s on 16 vCPUs (Intel Xeon).", "HSE06 band edges of ScN, at listed points and over the zone, in our DFT code (2 atoms): 10 s on 16 vCPUs (AMD EPYC).", "HSE06 band edges of AgLaOS, at listed points and over the zone, in our DFT code (8 atoms): 15 s on 16 vCPUs (Intel Xeon)."]}